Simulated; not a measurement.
{"property": "nucleation of a metal on a surface: a small cluster, flat against heaped", "metal": "Cu", "atoms": 5, "substrate": "α-cristobalite SiO₂(101) with 4.9 Si–H per nm²", "series": ["Cu clusters on α-cristobalite SiO₂(101) with 4.9 Si–H per nm², by the number of atoms", "Clusters of 5 atoms on α-cristobalite SiO₂(101) with 4.9 Si–H per nm², by the metal", "Clusters of 5 Cu atoms, by the substrate"], "slab": "The slab was cut from the bulk crystal, with two sheets of tetrahedra. Its lowest layers are held at the bulk's places, and their cut bonds are capped with H. Its top was annealed with the learned potential PET-MAD-S 1.6, and r²SCAN+rVV10 then chose among several forms. Its cell has 104 atoms.", "method": "Plane-wave PAW DFT, with a dipole correction, a 2×2 k-mesh and 0.03 eV of Gaussian smearing, from which the energies are extrapolated to none. r²SCAN+rVV10 (cutoff 570 eV) chose the structures. PBEsol (510 eV) and rev-vdW-DF2 (510 eV) relaxed those again wherever they give a value, with no wider search. All are on r²SCAN+rVV10's lattice. In the DFT code each final energy had a search for lower electronic states with collinear spins, which doesn't try every magnetic order. There is no spin–orbit, zero-point or thermal term, and no vibrations were calculated. The free atom is in each method's lowest state, which needn't be the real atom's.", "search": "The learned potentials PET-MAD-S v1.6.0 and PET-OMat-S v1.0.0 (with D3) and a third one relaxed 490 random, grown and altered starts, and any that split or came within 4.3 Å of its periodic image was dropped. r²SCAN+rVV10 at 450 eV on a 1×1 k-mesh shifted off Γ began to relax 25 of their low structures, and went on with 9, of which 4 had the full settings. A potential also chose some of the relaxations' steps, but every structure here ends on DFT's own forces (at most 0.06 eV/Å, or 0.08 in the other relaxed methods).", "definitions": "A cluster is heaped if an atom sits on top of others, or stands over 1.2 Å above one and clearly further from the slab, so an upright one counts. Any other is called flat, and can be tilted, puckered or even three-dimensional. Either may be a saddle. One under which a bond of the slab has parted counts apart, as reacted. Reactions, alloying and defects weren't searched for. But for their difference, the energies are of the lower of flat and heaped, and a positive binding is a gain.", "known_errors": "This method missed our own marks against measurements. In r²SCAN+rVV10, dimers' binding on metals had a median error of 47% (0.09 eV; always guessing the measured median gives 34%), too strong in 6 of 14, with the right sign in 10 of 11 changes over 0.1 eV. Lone atoms' binding, nearly all on metals, had a median error of 26% (0.53 eV; always guessing the measured median gives 15%), too strong in 21 of 26, with the right sign in 48 of 62 changes over 0.1 eV. Whether the flat cluster of six is the lower gave the observed wetting in 50 of 59 pairs, and wrongly said 'wets' in 9 and 'does not wet' in 0, while guessing that metals alone are wetted gets 50. No nitride, silica or passivated face was among these. A search of twice the effort from another seed, on 25 random pairs of this sort, ended over 0.1 eV lower for 8 of 129 structures and as much higher for 1 (by at most 1.2 eV, or 11% of that one's binding against free atoms). It found 6 forms that the first hadn't, and missed 3. With a denser mesh (and a metal one layer thicker) or a wider sheet, the binding per atom of 12 clusters of four against free atoms moved by at most 0.09 eV (2%). Heaped less flat moved by at most 0.11 eV (10% of its mean size), but for one case whose new search missed the lowest heap, by 2.0 eV.", "doubts": ["Some of these results are doubtful; see the notes after them."], "note": "Its flat form's atoms differ in height by 1.1 Å, so that form isn't a level layer.", "energies_eV": {"heaped less flat, for the whole cluster (positive if flat is lower)": {"r²SCAN+rVV10": -0.86}, "binding per atom, against lone adatoms": {"r²SCAN+rVV10": 1.89, "PBEsol": 2.09, "rev-vdW-DF2": 1.73}, "binding of the last atom, against a lone adatom": {"r²SCAN+rVV10": 2.42, "PBEsol": 2.56, "rev-vdW-DF2": 2.01}, "energy per atom over the bulk metal": {"r²SCAN+rVV10": 1.89, "PBEsol": 1.77, "rev-vdW-DF2": 1.7}, "binding per atom, against free atoms": {"r²SCAN+rVV10": 2.25, "PBEsol": 2.31, "rev-vdW-DF2": 1.9}, "binding against two clusters, of 3 and 2 atoms": {"r²SCAN+rVV10": 2.63, "PBEsol": 2.63, "rev-vdW-DF2": 2.29}}, "agreement_on_the_sign": {"binding per atom, against lone adatoms": "all 3 methods agree"}, "changes_of_form": ["In PBEsol the flat cluster became heaped.", "In rev-vdW-DF2 the flat cluster became heaped.", "Of the flat structures that r²SCAN+rVV10 followed, 2 became heaped and 3 reacted with the surface. So the one that is given may be barely stable, or a saddle."], "reacted_over_the_lowest_intact_in_r²SCAN+rVV10_eV": -0.45, "structures_in_r²SCAN+rVV10": {"surface_cell_ang": [[12.86, 0.0], [-2.05, 12.69]], "flat": {"shape": "planar", "raised_atoms": 0, "distances_between_neighbours_ang": [2.29, 2.3, 2.31, 2.32, 2.34, 2.34, 2.49], "each_atom's_nearest_in_the_slab_ang": ["H 1.74, Si 2.67, O 2.76", "O 3.07, H 3.38", "H 1.67, Si 2.66, O 2.93", "H 3.39", "H 3.32"], "heights_over_the_clean_slab's_highest_atom_but_H_ang": [1.89, 2.88, 1.79, 2.6, 2.88], "largest_move_of_a_slab_atom_but_H_ang": 0.24, "bader_charge_e": 0.04, "atoms'_Hirshfeld_moments_muB": [0.2, 0.2, 0.2, 0.2, 0.2], "moment_of_the_cell_muB": 1.0, "highest_filled_and_lowest_empty_level_on_the_mesh_from_the_vacuum_eV": [-4.24, -3.57], "binding_within_the_cluster_lifted_off_and_frozen_eV": 9.25, "binding_of_that_frozen_cluster_to_the_slab_eV": 1.12, "distance_to_its_periodic_image_ang": 9.0, "atoms_from_its_middle_ang": ["Cu -0.25 1.66 -0.51", "Cu -0.35 -0.45 0.47", "Cu 1.63 0.03 -0.62", "Cu 1.20 -2.12 0.19", "Cu -2.22 0.88 0.47"], "nearest_slab_atoms_ang": ["H 3.02 0.15 -1.54", "H -0.65 3.06 -1.47", "Si 2.84 -0.49 -2.92", "Si -0.85 2.63 -2.92", "O 0.04 1.33 -3.24", "O 1.35 -0.92 -3.38", "O -1.13 -0.98 -2.46", "Si -0.13 -0.26 -3.49", "H -2.57 -2.49 -1.07"]}, "heaped": {"shape": "three-dimensional", "raised_atoms": 2, "distances_between_neighbours_ang": [2.32, 2.34, 2.36, 2.37, 2.37, 2.38, 2.38, 2.39, 2.4], "each_atom's_nearest_in_the_slab_ang": ["H 1.54, Si 2.38", "H 3.30", "H 1.53, Si 2.24", "H 1.82, O 2.34, Si 2.57", "H 3.58"], "heights_over_the_clean_slab's_highest_atom_but_H_ang": [1.55, 3.37, 1.92, 1.3, 3.46], "largest_move_of_a_slab_atom_but_H_ang": 0.21, "bader_charge_e": 0.0, "atoms'_Hirshfeld_moments_muB": [0.1, 0.1, 0.1, 0.1, 0.3], "moment_of_the_cell_muB": 1.0, "highest_filled_and_lowest_empty_level_on_the_mesh_from_the_vacuum_eV": [-4.26, -3.66], "binding_within_the_cluster_lifted_off_and_frozen_eV": 9.18, "binding_of_that_frozen_cluster_to_the_slab_eV": 2.04, "distance_to_its_periodic_image_ang": 9.8, "atoms_from_its_middle_ang": ["Cu 0.38 -1.06 -0.77", "Cu 1.64 -0.14 1.05", "Cu 0.36 1.23 -0.40", "Cu -1.66 0.15 -1.02", "Cu -0.71 -0.17 1.14"], "nearest_slab_atoms_ang": ["H 0.49 2.75 -0.54", "H 0.88 -2.46 -1.17", "H -3.15 1.11 -1.43", "Si 0.55 2.47 -2.25", "O -2.43 -0.59 -3.11", "Si 0.44 -2.41 -2.73", "Si -3.32 0.74 -2.90", "O 0.98 -1.25 -3.72", "O 0.79 1.41 -3.49", "O -1.08 -2.82 -3.13", "O 1.83 3.48 -2.30", "O -0.79 3.29 -2.71", "H 4.08 -1.27 -1.00"]}, "reacted": {"shape": "three-dimensional", "distances_between_neighbours_ang": [2.27, 2.31, 2.34, 2.36, 2.38, 2.4, 2.41, 2.43, 2.54], "each_atom's_nearest_in_the_slab_ang": ["H 1.65, Si 2.79, O 3.10", "H 2.97", "H 1.65", "H 1.66, Si 2.23", "H 1.70, Si 2.63, O 2.64"], "heights_over_the_clean_slab's_highest_atom_but_H_ang": [1.94, 3.68, 3.18, 1.78, 1.65], "slab_bonds_parted": {"H–Si": 1}, "largest_move_of_a_slab_atom_but_H_ang": 0.15, "bader_charge_e": 0.34, "atoms'_Hirshfeld_moments_muB": [0.2, 0.2, 0.2, 0.1, 0.1], "moment_of_the_cell_muB": 1.0, "highest_filled_and_lowest_empty_level_on_the_mesh_from_the_vacuum_eV": [-4.04, -3.35], "distance_to_its_periodic_image_ang": 9.4, "atoms_from_its_middle_ang": ["Cu -0.16 1.34 -0.51", "Cu 0.58 -0.04 1.23", "Cu -1.77 0.07 0.74", "Cu -0.41 -1.07 -0.67", "Cu 1.76 -0.30 -0.79"], "nearest_slab_atoms_ang": ["H -1.79 -1.48 0.17", "H -0.24 2.90 -1.04", "H 3.44 -0.36 -1.10", "Si -0.15 -1.61 -2.82", "Si 3.69 0.15 -2.52", "O 2.43 1.04 -2.97", "Si -0.03 3.30 -2.49", "O 0.11 2.06 -3.51", "O -1.62 -2.01 -3.47", "O 0.76 -2.96 -3.06", "O 0.47 -0.54 -3.92"]}}, "lone_adatom": {"binding_against_the_free_atom_eV": {"r²SCAN+rVV10": 0.35, "PBEsol": 0.22, "rev-vdW-DF2": 0.17}, "in_r²SCAN+rVV10": {"each_atom's_nearest_in_the_slab_ang": ["O 2.19"], "heights_over_the_clean_slab's_highest_atom_but_H_ang": [1.65], "largest_move_of_a_slab_atom_but_H_ang": 0.11, "bader_charge_e": 0.03, "atoms'_Hirshfeld_moments_muB": [0.8], "moment_of_the_cell_muB": 1.0, "highest_filled_and_lowest_empty_level_on_the_mesh_from_the_vacuum_eV": [-4.33, -2.8]}}, "free_atom's_unpaired_electrons": {"r²SCAN+rVV10": 1.0, "PBEsol": 1.0, "rev-vdW-DF2": 1.0, "HSE06+D3(BJ)": 1.0}, "bulk_metal_cohesive_energy_eV": {"r²SCAN+rVV10": 4.14, "PBEsol": 4.08, "rev-vdW-DF2": 3.6}, "clean_slab_in_r²SCAN+rVV10": {"band_edges_from_the_vacuum_on_a_2x2_mesh_through_Gamma_eV": [-8.14, -0.75]}, "other_runs": "Those of the lone adatom, the clean slab and the other references are in this pair's record of two atoms, and each smaller cluster's in its own.", "notes_on_the_results": {"doubts": ["With 3, 4 and 5 Cu a reacted structure lies lower in r²SCAN+rVV10, so the intact ones that the energies use are only metastable.", "The program questioned the state or energy of the flat cluster in r²SCAN+rVV10 (unconfirmed_state), the flat cluster in PBEsol (unconfirmed_state) and the flat cluster in rev-vdW-DF2 (unconfirmed_state)."]}, "run_times": ["relaxations with a learned potential, and not DFT, 5 runs (109 atoms): 1 to 28 s each on one shared H100.", "search for a cluster's structures on the learned potential PET-MAD-S v1.6.0 (109 atoms): 508 s on 8 vCPUs (AMD EPYC).", "search for a cluster's structures on the learned potential PET-OMat-S v1.0.0 (109 atoms): 536 s on 8 vCPUs (Intel Xeon).", "r²SCAN+rVV10 points of a first look at a cluster, in the DFT code, 10 runs (109 atoms): 79 to 216 s each on 8 vCPUs (AMD EPYC, AMD EPYC 9755, Intel Xeon).", "r²SCAN+rVV10 points of a first look at a cluster (first steps chosen on PET-OMat-S v1.0.0, corrected to them), in the DFT code, 10 runs (109 atoms): 126 to 384 s each on 8 vCPUs (AMD EPYC, AMD EPYC 9755, Intel Xeon).", "r²SCAN+rVV10 points of a first look at a cluster (first steps chosen on PET-MAD-S v1.6.0, corrected to them), in the DFT code, 5 runs (109 atoms): 127 to 198 s each on 8 vCPUs (AMD EPYC, AMD EPYC 9755, Intel Xeon).", "r²SCAN+rVV10 points that relax a cluster (first steps chosen on PET-OMat-S v1.0.0, corrected to them), in the DFT code, 2 runs (109 atoms): 566 to 712 s each on 8 vCPUs (AMD EPYC, Intel Xeon).", "r²SCAN+rVV10 points that relax a cluster (first steps chosen on PET-MAD-S v1.6.0, corrected to them), in the DFT code, 3 runs (109 atoms): 70 to 1,551 s each on 8 vCPUs (AMD EPYC, AMD EPYC 9755, Intel Xeon).", "r²SCAN+rVV10 points that relax a cluster, in the DFT code, 4 runs (109 atoms): 553 to 859 s each on 8 vCPUs (AMD EPYC, Intel Xeon).", "r²SCAN+rVV10 points that relax a cluster, with the search for lower states, in the DFT code, 3 runs (109 atoms): 601 to 1,826 s each on 16 vCPUs (AMD EPYC, AMD EPYC 9755, Intel Xeon 6975P-C).", "r²SCAN+rVV10 points that relax a cluster, with the search for lower states (first steps chosen on PET-MAD-S v1.6.0, corrected to them), in the DFT code (109 atoms): 831 s on 16 vCPUs (AMD EPYC).", "PBEsol points that relax a cluster, with the search for lower states, in the DFT code (109 atoms): 461 s on 16 vCPUs (Intel Xeon 6975P-C).", "rev-vdW-DF2 points that relax a cluster, with the search for lower states, in the DFT code (109 atoms): 926 s on 16 vCPUs (Intel Xeon).", "r²SCAN+rVV10 single points of a cluster lifted off its slab, with the search for lower states, in the DFT code, 2 runs (5 atoms): 129 to 135 s each on 8 vCPUs (AMD EPYC 9755).", "PBEsol points that relax a cluster, with the search for lower states (first steps chosen on PET-MAD-S v1.6.0, corrected to them), in the DFT code (109 atoms): 276 s on 16 vCPUs (Intel Xeon).", "rev-vdW-DF2 points that relax a cluster, with the search for lower states (first steps chosen on PET-MAD-S v1.6.0, corrected to them), in the DFT code (109 atoms): 368 s on 16 vCPUs (Intel Xeon)."]}